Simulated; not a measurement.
{"formula": "Ti3Te", "space_group": "I-4", "property": "orbital make-up of the electronic states", "method": {"name": "r²SCAN, with Löwdin's projections of the states", "program": "our DFT code", "known_error": "In our tests on 61 crystals, our DFT code and VASP agreed within 0.05 eV on a centre and 1 point on a share nine times in ten, but another choice of orbitals often changes a share by 10 to 60% of itself, and typically moves a centre by 0.1 eV, or by 0.3 for an early metal's d and 0.7 for a metal's p."}, "notes": ["Our DFT code projects the states on free atoms' orbitals, made orthogonal by Löwdin's method, and our own script averages over energy, so counts and shares are approximate.", "A shell's centre is the mean energy of the middle 80% of its filled states, over all its element's atoms, and its marks are the means around their 10% and 90% points. Its count includes its share of the bonds, so a formally empty shell has one too.", "Energies are from the Fermi level, and states are counted down to −17 eV. A shell may have gaps between its marks, so its centre is a mean and needn't be a level. Weight in a distant band can pull a mark far out, and the centre too.", "Densities of states are of both spins, and are converged to about 5%, except beside narrow peaks and in dips. Those at the Fermi level are averaged over about 0.1 eV, so beside a steep edge they take in its tail.", "The rest of the states lies in shells that aren't named, such as most elements' outer s, or in no orbital, as between the atoms. Most metals' empty p shells aren't projected on, so their neighbours' counts and shares take in part of that weight.", "These states are calculated without spin–orbit coupling, which would split Te 5p."], "caution": "The crystal's structure or ground state is in some doubt; see the notes after the results.", "values": {"filled_shells": {"Ti 3d": {"electrons_per_atom": 3.1, "centre_eV": -1.31, "lower_mark_eV": -4.3, "upper_mark_eV": -0.3}, "Te 5s": {"electrons_per_atom": 1.6, "centre_eV": -13.32, "lower_mark_eV": -13.7, "upper_mark_eV": -11.4}, "Te 5p": {"electrons_per_atom": 4.3, "centre_eV": -5.27, "lower_mark_eV": -6.5, "upper_mark_eV": -3.7}}, "states_at_the_fermi_level_per_eV_per_atom": 0.7, "mean_states_per_eV_per_atom_in_ranges_from_the_fermi_level": {"−1.5 to 0 eV": 1.24, "−0.3 to 0 eV": 0.9, "0 to 0.3 eV": 0.69, "0 to 1.5 eV": 1.08}, "shares_at_the_fermi_level_percent": {"Ti 3d": 90, "Te 5p": 2, "the rest": 8}, "states_at_the_fermi_level_per_eV_per_atom_of_its_element": {"Ti 3d": 0.84, "Te 5s": 0.009, "Te 5p": 0.042}}, "structure": {"cell": {"a": 10.48, "c": 5.353}, "sites": [["Ti", "8g", 0.0132, 0.1478, 0.235], ["Ti", "8g", 0.083, 0.5991, 0.0559], ["Ti", "8g", 0.1924, 0.7152, 0.4705], ["Te", "8g", 0.0238, 0.2147, 0.734]], "relaxed_in": "r²SCAN", "starting_structure": "a guess, made by putting other elements into another crystal's structure, and relaxing or resizing it with learned potentials"}, "ground_state": {"method": "r²SCAN", "program": "our DFT code", "energy_above_hull_meV_per_atom": 24, "magnetic_order": "ferromagnetic", "kind_of_order_is_decided_in_this_method": false}, "notes_on_the_results": {"notes": ["Within 1.5 eV of the Fermi level the density of states, per eV and atom and averaged over about 0.1 eV, is highest (1.68) at −1.15 eV. It stays above half of that from −1.53 to −0.43 eV, which reaches beyond those 1.5 eV. Within 1.5 eV of the Fermi level it is lowest (0.66) at +0.10 eV.", "The remaining notes are on the crystal's structure and ground state.", "The magnetic order is undecided, since the lowest states are too close to rank with confidence. DFT often gives a metal weak moments that the real one lacks, so this one's may not be real."]}, "run_times": {"this_property": ["Our DFT code, r²SCAN single point with density of states (16 atoms, 8×8×8 k-mesh, 14×14×14 k-mesh for the density of states, spin-polarised): 6.9 min on 16 vCPUs (AMD EPYC)."]}}